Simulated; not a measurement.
{"series": "Adsorption of HfCl4 on GaN(0001), beyond DFT", "what_changes": "how the surface is ended", "about": "These values are gathered from the members' own records, and the series may have further members that aren't given here. A pair of members is compared in the methods that have both. The methods disagree on it if two put it in opposite orders, each by more than any stated margin, and it's otherwise too close to tell if one is within that margin. Signs are counted likewise. A percentage is null where the mean size is within the margin. Agreement between methods doesn't show that they're right.", "quantities": [{"quantity": "adsorption energy, in eV", "methods_and_checks": ["Plane-wave PAW DFT, with one adsorbate in a periodic slab's cell. A learned potential proposed the poses, r²SCAN+rVV10 relaxed the best, and the other functionals took its lowest structure, which they relaxed again on metals and left as it was elsewhere, so another form may be lower in them. Each value is for the lowest structure found in which the adsorbate stays whole, counted from the clean slab and the free adsorbate, and is negative for binding. A member that reacted in every start, or in effect in its lowest structure, is missing. Reactions weren't searched for and no barrier was calculated, so a member with no remark on a lower product may be only metastable too. Members can also differ in their cell, as each one's coverage shows, and unlike surfaces in their slab's thickness and in how fully they're ended. The methods beyond DFT are single points on r²SCAN+rVV10's structures. The RPA takes the whole slab and PBEsol's orbitals, and rSE adds renormalised single excitations. A CCSD(T)-corrected value is RPA+rSE's on the slab, or failing that r²SCAN+rVV10's, plus CCSD(T)'s difference from it on a capped cluster."], "members": [{"member": "GaN(0001), with NH₂ on three in four of the top Ga atoms and NH₃ on the rest", "note": "1.0 per nm²; Hf bonded to the surface's N at 2.29 Å, hydrogen-bonded; in r²SCAN+rVV10 its class is unchecked against measurements; in RPA+rSE its class is unchecked against measurements", "RPA+rSE": -1.69, "RPA": -1.42, "r²SCAN+rVV10": -1.66, "rev-vdW-DF2": -1.3, "RPBE-D3": -1.31, "HSE06-D3": -1.95, "ωB97M-V": -1.82}, {"member": "GaN(0001), with OH on three in four of the top Ga atoms and H₂O on the rest", "note": "1.0 per nm²; Hf bonded to the surface's O at 2.19 Å, hydrogen-bonded, with 1 O–H bond of the slab opened; counted from a metastable form of the clean slab; in r²SCAN+rVV10 its class is unchecked against measurements; in RPA+rSE its class is unchecked against measurements", "RPA+rSE": -2.23, "RPA": -1.95, "r²SCAN+rVV10": -2.25, "rev-vdW-DF2": -1.8, "RPBE-D3": -1.44, "HSE06-D3": -2.41, "ωB97M-V": -2.4}], "agreement": {"margin": 0.05, "all methods": {"on_each_member's_sign": {"agree": 2, "disagree": 0}, "on_each_pair's_order": {"agree": 1, "disagree": 0}}, "RPA against RPA+rSE": {"on_each_member's_sign": {"agree": 2, "disagree": 0}, "on_each_pair's_order": {"agree": 1, "disagree": 0}, "mean_difference": 0.275, "mean_absolute_difference_as_percent_of_the_mean_size": 14.0, "mean_absolute_difference_in_changes_between_members_as_percent_of_their_mean_size": 1.9}, "r²SCAN+rVV10 against RPA+rSE": {"on_each_member's_sign": {"agree": 2, "disagree": 0}, "on_each_pair's_order": {"agree": 1, "disagree": 0}, "mean_difference": 0.005, "mean_absolute_difference_as_percent_of_the_mean_size": 1.3, "mean_absolute_difference_in_changes_between_members_as_percent_of_their_mean_size": 9.3}, "rev-vdW-DF2 against RPA+rSE": {"on_each_member's_sign": {"agree": 2, "disagree": 0}, "on_each_pair's_order": {"agree": 1, "disagree": 0}, "mean_difference": 0.41, "mean_absolute_difference_as_percent_of_the_mean_size": 20.9, "mean_absolute_difference_in_changes_between_members_as_percent_of_their_mean_size": 7.4}, "RPBE-D3 against RPA+rSE": {"on_each_member's_sign": {"agree": 2, "disagree": 0}, "on_each_pair's_order": {"agree": 1, "disagree": 0}, "mean_difference": 0.585, "mean_absolute_difference_as_percent_of_the_mean_size": 29.8, "mean_absolute_difference_in_changes_between_members_as_percent_of_their_mean_size": 75.9}, "HSE06-D3 against RPA+rSE": {"on_each_member's_sign": {"agree": 2, "disagree": 0}, "on_each_pair's_order": {"agree": 1, "disagree": 0}, "mean_difference": -0.22, "mean_absolute_difference_as_percent_of_the_mean_size": 11.2, "mean_absolute_difference_in_changes_between_members_as_percent_of_their_mean_size": 14.8}, "ωB97M-V against RPA+rSE": {"on_each_member's_sign": {"agree": 2, "disagree": 0}, "on_each_pair's_order": {"agree": 1, "disagree": 0}, "mean_difference": -0.15, "mean_absolute_difference_as_percent_of_the_mean_size": 7.7, "mean_absolute_difference_in_changes_between_members_as_percent_of_their_mean_size": 7.4}}}]}